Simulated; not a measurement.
{"formula": "LuSc2Pd4Si4", "space_group": "Immm", "property": "plasma frequency and Fermi velocity", "method": {"name": "r²SCAN", "program": "The DFT code and BoltzTraP2 26.3.1", "known_error": "In our tests on 28 metals, its plasma frequencies missed the measured ones by 13% in the median and were mostly too high, most of all in the magnets Fe and FeSn, at 1.7 and 2.6 times the measured."}, "notes": ["BoltzTraP2 interpolated the bands from 11197 irreducible k-points. The sums over the Fermi surface are at 300 K, without spin–orbit coupling. The plasma frequency is Drude's, unscreened. All electrons are taken to have one mean free path λ, which isn't calculated. Correlations that make electrons heavier are left out."], "structure": {"cell": {"a": 3.97, "b": 6.895, "c": 13.16}, "sites": [["Lu", "2a", 0, 0, 0], ["Sc", "4j", 0.5, 0, 0.3782], ["Pd", "8l", 0, 0.299, 0.3265], ["Si", "4h", 0, 0.1775, 0.5], ["Si", "4i", 0, 0, 0.2235]], "relaxed_in": "r²SCAN", "starting_structure": "a guess, made by putting other elements into another crystal's structure, and relaxing or resizing it with learned potentials"}, "values": {"plasma_frequency_eV": 3.11, "rms_fermi_velocity_1e5_m_per_s": 3.59, "resistivity_times_mean_free_path_1e-16_ohm_m2": 20.8, "lowest_plasma_frequency_eV": 2.37, "highest_plasma_frequency_eV": 3.69, "resistivity_times_mean_free_path_along_best_axis_1e-16_ohm_m2": 16.3, "resistivity_times_mean_free_path_along_worst_axis_1e-16_ohm_m2": 29.4}, "ground_state": {"method": "r²SCAN", "program": "dft", "energy_above_hull_meV_per_atom": 0, "magnetic_order": "none"}, "notes_on_the_results": {"notes": ["The plasma frequency is 3.69 eV along a, 3.13 along c and 2.37 along b, with a root mean square of 3.11. On their own k-mesh, these sums have 0.47 states per eV and atom at the Fermi level.", "The resistivity times λ is 16.3 × 10⁻¹⁶ Ω m² along a, 20.4 along c and 29.4 along b, with a harmonic mean of 20.8."]}, "run_times": {"this_property": ["r²SCAN single point with band energies, 25 runs (11 atoms, 240 k-points): from 11 s (bands at 77 k-points) to 52 s (bands at 1,018 k-points) on 16 vCPUs, summing to 13 min.", "BoltzTraP2, band interpolation and Boltzmann transport, 4 runs (11 atoms, 6 bands): from 4 s (77 irreducible k-points) to 14 s (1,483 irreducible k-points) on 4 vCPUs (AMD EPYC), summing to 27 s.", "BoltzTraP2, band interpolation and Boltzmann transport, 2 runs (11 atoms, 6 bands): 52 s (4,063 irreducible k-points) and 7.2 min (11,197 irreducible k-points) on 32 vCPUs (AMD EPYC).", "Together these used 7.8 vCPU-hours."]}}